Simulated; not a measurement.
{"property": "local vibrational modes of a defect", "host": "zinc-blende InP", "formula": "InP", "defect": "Be on a site of In paired with P on a site of In", "symbol": "Be_In–P_In", "charge": "0", "space_group_of_the_host": "F-43m", "series": ["Local modes of Be on a site of In paired with another defect, in zinc-blende InP", "Local modes of Be_In–P_In in zinc-blende InP, by charge", "Local modes of Be_In–P_In(0) across hosts"], "method": "Every value is calculated by DFT, and not measured, in the plane-wave PAW program VASP 6.6.1, and is in the meta-GGA r²SCAN unless it's under another method's name. The cell has 64 sites, on the lattice of r²SCAN in our DFT code, with a shifted 2×2×2 k-mesh, a cutoff of 500 eV and the PAW files Be, In_d and P_GW. Each run began with a rough one in PBEsol. The form and spin that it starts from were the lowest at this charge in HSE06, in a search of many sites, shapes and spins in our DFT code, on an earlier build, in which this charge is stable for some Fermi levels. That leaves out states whose carrier spreads into the host's bands. Such a search misses a lower form in about 4% of cases. r²SCAN relaxed that start, and moved each light atom (Be#2 and P#1) by ±0.02 Å along three axes. The other force constants began as the perfect supercell's in r²SCAN, with guessed springs for new bonds. Those that a local mode needs were then calculated, by further moves along it, until at least 95% of it lay along calculated moves. That analysis is by our own code. To compare methods, r²SCAN, the screened hybrid HSE06 and the GGAs PBEsol and RPBE were each set to relax the defect in a cell of 64 sites with one k-point, and to move it there along the highest of those modes, up to three (only the highest of a degenerate set), allowing for a small change in their shape. All keep that one lattice. Each method's own would change its values. There is no dispersion term, spin–orbit coupling, temperature or zero-point expansion of the lattice.", "lab_check": "For modes of heavier atoms, r²SCAN passed a check against 45 measured lines in semiconductors, with none in an oxide. It found no mode for one. Its harmonic values of the rest were 2.0% off on average and 9% at worst, and its changes between defects in one host were 8% off, with the right sign in 269 of the 270 that were over 3%. HSE06 was about 2% off, and PBEsol and RPBE 3 to 4% too low. Over both H and heavier atoms, 45 isotope shifts were 4.6% off. Most of the measured lines were read in abstracts, reviews and tables, and no mode in a gap of the host's bands was among them.", "known_error": "No larger cell was tried in this host. In silicon, a cell of this size with this k-mesh mostly gave wavenumbers up to 3% lower than one of 216 sites, and another structure for H beside Pt or Ag. Harder PAW files at 950 eV changed 115 defects' modes by 0.5% on average and 7% at most. Moving every atom changed three defects' by at most 0.2%. A mode near a band's edge can count as local in one cell and not in another, and one can be missed if it's weakly localised, above all in a gap, or if it lies mostly on a displaced neighbour. Under 1,000 cm⁻¹ HSE06's values, which come from its forces, are now and then rough. ", "definitions": "A local mode here lies outside the perfect crystal's phonon bands (over 1% above their top, or in a gap and 2.5% clear of them), and has at least 30% of its kinetic energy on the light atoms and their neighbours. The defect's other atoms may have modes of their own, which are given apart, and only where they were calculated and lie over 2% above the bands. The point group is that of the atoms within about 3 Å of the defect, to 0.05 Å. Modes that it makes degenerate are given as one, at their mean, since the cell's shape and its k-points can split them, and can lower the point group too. Wavenumbers are harmonic unless they're called anharmonic, and are for each element's commonest isotope. Whether a mode shows in infrared absorption or Raman scattering isn't calculated. A light atom's force constants and own wavenumbers are with every other atom held, along its three principal axes, and aren't lines of a spectrum. Its quartiles are those of the wavenumbers among which its kinetic energy along that axis is shared once all atoms move. Inside the host's bands these are rough, since they rest mostly on the perfect crystal's force constants, and are no sharp lines. A small v is a vacancy.", "notes": ["In the search this charge was stable over less than 0.15 eV of Fermi levels in HSE06, so it may not occur in equilibrium.", "It may have further local modes, whose calculation didn't settle.", "PBEsol has no values, as by our test it relaxed to another structure, or put the unpaired electrons elsewhere.", "RPBE has no values, as by our test it relaxed to another structure, or put the unpaired electrons elsewhere."], "structure_in_r²SCAN": {"shape": "One P lies on a 4-fold site of In, with 4 P at 2.28 to 2.71 Å. One Be lies on a 4-fold site of In, with 4 P at 2.24 to 2.33 Å. Those two atoms are 3.99 Å apart.", "point_group": "Cs", "atoms_Å": {"P#1": "0.000 0.000 0.000", "Be#2": "-0.066 -2.823 -2.822", "P#3": "-1.308 -1.520 -4.158", "P#4": "-1.309 -4.159 -1.520", "P#5": "1.331 -4.093 -4.092", "P#6": "-1.334 -1.234 1.382", "P#7": "-1.335 1.382 -1.233", "P#8": "1.149 -1.413 -1.412", "P#9": "1.464 1.616 1.616", "In#10": "-2.872 0.000 -2.842", "In#11": "2.969 0.171 3.099", "In#12": "2.969 3.099 0.171", "In#13": "0.048 3.128 3.128"}, "largest_force_left_eV/Å": 0.009}, "electrons_in_r²SCAN": {"net_spin_μB": 1, "moments_in_the_atoms'_spheres_μB": {"P#1": 0.16, "P#8": 0.05, "P#9": 0.22}, "least_gap_within_one_spin_at_the_k_point_eV": 0.67, "energies_of_other_net_spins_above_it_unrelaxed_with_64_sites_and_one_k_point_eV": {"3 μB": 1.78}}, "top_of_the_host's_phonon_bands_in_r²SCAN": "341 cm⁻¹, from the force constants of a perfect cell of 216 sites. Those lack the long-range field of the longest longitudinal optical waves, which may lie higher, or in a gap. Without that field a gap among the optical bands can also close, and a mode in it then isn't listed.", "local_modes": [{"r²SCAN_wavenumber_cm⁻¹": 476, "degeneracy": 1, "lies": "40% above the host's phonon bands", "shares_of_its_kinetic_energy": {"Be#2": 0.82, "P#3": 0.08, "P#4": 0.08}, "moves_for_a_longest_of_1": {"Be#2": "0.00 -0.71 0.71", "P#3": "-0.07 0.11 -0.11", "P#4": "0.07 0.11 -0.11"}, "changes_of_bonds_with_those_moves": {"Be#2–P#3": 1.0, "Be#2–P#4": -1.0}, "direction_of_Be#2's_move": "0° from a ⟨110⟩ direction", "by_method_with_64_sites_and_one_k_point_cm⁻¹": {"r²SCAN": 472, "HSE06": 487}, "methods'_range_as_%_of_their_mean": 3.0}, {"r²SCAN_wavenumber_cm⁻¹": 453, "degeneracy": 1, "lies": "33% above the host's phonon bands", "shares_of_its_kinetic_energy": {"Be#2": 0.82, "P#5": 0.06, "P#3": 0.05, "P#4": 0.05}, "moves_for_a_longest_of_1": {"Be#2": "-0.95 0.23 0.23", "P#3": "0.10 -0.06 0.04", "P#4": "0.10 0.04 -0.06", "P#5": "0.11 -0.07 -0.07", "P#8": "0.07 0.00 0.00"}, "changes_of_bonds_with_those_moves": {"Be#2–P#3": -0.64, "Be#2–P#4": -0.64, "Be#2–P#5": 0.98, "Be#2–P#8": 0.25}, "direction_of_Be#2's_move": "19° from a ⟨100⟩ direction", "by_method_with_64_sites_and_one_k_point_cm⁻¹": {"r²SCAN": 454, "HSE06": 460}, "methods'_range_as_%_of_their_mean": 1.4}, {"r²SCAN_wavenumber_cm⁻¹": 397, "degeneracy": 1, "lies": "16% above the host's phonon bands", "shares_of_its_kinetic_energy": {"Be#2": 0.73, "P#5": 0.07, "P#8": 0.05, "P#3": 0.03, "P#4": 0.03, "P#1": 0.03}, "moves_for_a_longest_of_1": {"P#1": "-0.11 0.01 0.01", "Be#2": "-0.31 -0.67 -0.67", "P#3": "0.06 0.03 0.09", "P#4": "0.06 0.09 0.03", "P#5": "-0.04 0.12 0.12", "P#6": "0.05 0.03 -0.01", "P#7": "0.05 -0.01 0.03", "P#8": "0.11 0.06 0.06"}, "changes_of_bonds_with_those_moves": {"Be#2–P#3": -0.25, "Be#2–P#4": -0.25, "Be#2–P#5": -0.72, "Be#2–P#8": 1.11, "P#1–P#6": -0.12, "P#1–P#7": -0.12}, "direction_of_Be#2's_move": "17° from a ⟨111⟩ direction", "by_method_with_64_sites_and_one_k_point_cm⁻¹": {"r²SCAN": 399, "HSE06": 407}, "methods'_range_as_%_of_their_mean": 2.0}, {"r²SCAN_wavenumber_cm⁻¹": 366, "degeneracy": 1, "lies": "7% above the host's phonon bands", "shares_of_its_kinetic_energy": {"P#1": 0.53, "P#7": 0.18, "P#6": 0.18, "P#8": 0.05}, "moves_for_a_longest_of_1": {"P#1": "0.01 -0.71 0.70", "P#3": "0.04 0.05 0.05", "P#4": "-0.04 -0.05 -0.05", "P#6": "0.27 0.46 -0.23", "P#7": "-0.29 0.23 -0.45", "P#8": "0.00 0.21 -0.21", "P#9": "0.00 0.07 -0.07"}, "changes_of_bonds_with_those_moves": {"P#1–P#6": -1.35, "P#1–P#7": 1.37}, "direction_of_P#1's_move": "1° from a ⟨110⟩ direction"}, {"r²SCAN_wavenumber_cm⁻¹": 357, "degeneracy": 1, "lies": "5% above the host's phonon bands, but so near them that the longest longitudinal optical waves, which the cell lacks, may reach it", "shares_of_its_kinetic_energy": {"P#1": 0.43, "P#8": 0.14, "P#6": 0.14, "P#7": 0.13}, "moves_for_a_longest_of_1": {"P#1": "-0.80 0.41 0.44", "Be#2": "0.19 0.24 0.24", "P#6": "0.53 -0.04 -0.22", "P#7": "0.51 -0.21 -0.05", "P#8": "0.02 -0.40 -0.41", "P#9": "0.13 -0.05 -0.05"}, "changes_of_bonds_with_those_moves": {"Be#2–P#3": 0.1, "Be#2–P#5": 0.14, "Be#2–P#8": -0.87, "P#1–P#6": -0.92, "P#1–P#7": -0.88, "P#1–P#8": 1.43}, "direction_of_P#1's_move": "18° from a ⟨111⟩ direction"}, {"r²SCAN_wavenumber_cm⁻¹": 278, "degeneracy": 1, "lies": "in the gap between the host's phonon bands, from 179 to 295 cm⁻¹", "motion": "It's mostly a motion of other atoms, with under a tenth of its kinetic energy on Be#2 and P#1.", "shares_of_its_kinetic_energy": {"P#6": 0.29, "P#7": 0.27, "P#5": 0.06, "P#8": 0.04, "P#3": 0.04, "P#4": 0.03}, "moves_for_a_longest_of_1": {"P#1": "0.08 0.10 0.08", "Be#2": "-0.31 -0.25 -0.24", "P#3": "-0.31 0.05 -0.16", "P#4": "-0.26 -0.19 0.05", "P#5": "-0.23 -0.28 -0.29", "P#6": "0.23 -0.76 0.61", "P#7": "0.06 0.32 -0.92", "P#8": "0.38 -0.06 0.05", "P#9": "0.08 0.07 0.11", "In#10": "0.04 -0.01 0.04"}, "changes_of_bonds_with_those_moves": {"Be#2–P#3": 0.13, "Be#2–P#4": 0.1, "Be#2–P#8": 0.65, "P#1–P#6": 0.7, "P#1–P#7": 0.68, "P#1–P#8": 0.26}}, {"r²SCAN_wavenumber_cm⁻¹": 265, "degeneracy": 1, "lies": "in the gap between the host's phonon bands, from 179 to 295 cm⁻¹", "motion": "It's mostly a motion of other atoms, with under a tenth of its kinetic energy on Be#2 and P#1.", "shares_of_its_kinetic_energy": {"P#8": 0.37, "P#6": 0.17, "P#7": 0.14, "P#5": 0.1, "P#9": 0.03}, "moves_for_a_longest_of_1": {"P#1": "-0.16 0.11 0.10", "Be#2": "-0.06 0.24 0.25", "P#3": "-0.04 0.15 0.10", "P#4": "-0.02 0.10 0.18", "P#5": "-0.35 0.29 0.27", "P#6": "-0.48 0.27 0.39", "P#7": "-0.43 0.39 0.19", "P#8": "0.61 -0.58 -0.53", "P#9": "0.12 0.14 0.18", "In#10": "0.04 -0.04 -0.02"}, "changes_of_bonds_with_those_moves": {"Be#2–P#5": -0.22, "Be#2–P#8": -0.61, "P#1–P#6": 0.28, "P#1–P#7": 0.27, "P#1–P#8": 1.2, "P#1–P#9": 0.22}}, {"r²SCAN_wavenumber_cm⁻¹": 258, "degeneracy": 1, "lies": "in the gap between the host's phonon bands, from 179 to 295 cm⁻¹", "motion": "It's mostly a motion of other atoms, with under a tenth of its kinetic energy on Be#2 and P#1.", "shares_of_its_kinetic_energy": {"P#7": 0.32, "P#6": 0.29, "P#8": 0.22, "P#4": 0.03}, "moves_for_a_longest_of_1": {"Be#2": "-0.06 -0.16 0.17", "P#3": "0.09 -0.11 0.17", "P#4": "-0.13 -0.19 0.17", "P#5": "-0.06 -0.07 0.09", "P#6": "0.68 -0.67 0.04", "P#7": "-0.72 0.02 0.69", "P#8": "0.01 0.54 -0.62"}}, {"r²SCAN_wavenumber_cm⁻¹": 249, "degeneracy": 1, "lies": "in the gap between the host's phonon bands, from 179 to 295 cm⁻¹", "shares_of_its_kinetic_energy": {"P#5": 0.24, "P#8": 0.19, "P#6": 0.11, "Be#2": 0.1, "P#7": 0.1, "P#1": 0.07}, "moves_for_a_longest_of_1": {"P#1": "0.10 0.30 0.30", "Be#2": "-0.12 -0.70 -0.71", "P#3": "-0.01 -0.11 -0.15", "P#4": "-0.01 -0.14 -0.11", "P#5": "0.29 -0.55 -0.54", "P#6": "-0.14 0.38 0.40", "P#7": "-0.11 0.38 0.36", "P#8": "-0.60 -0.28 -0.31", "P#9": "0.07 0.08 0.08", "In#10": "-0.07 -0.01 -0.04"}, "changes_of_bonds_with_those_moves": {"Be#2–P#8": 0.24, "P#1–P#6": 0.16, "P#1–P#7": 0.14, "P#1–P#8": 0.38, "P#1–P#9": -0.28}}, {"r²SCAN_wavenumber_cm⁻¹": 241, "degeneracy": 1, "lies": "in the gap between the host's phonon bands, from 179 to 295 cm⁻¹", "shares_of_its_kinetic_energy": {"P#3": 0.27, "P#4": 0.24, "Be#2": 0.12, "P#8": 0.09, "In#10": 0.03, "P#5": 0.02}, "moves_for_a_longest_of_1": {"Be#2": "-0.04 0.72 -0.70", "P#3": "-0.38 0.51 -0.52", "P#4": "0.34 0.52 -0.46", "P#5": "-0.03 0.18 -0.15", "P#6": "0.01 -0.11 0.11", "P#7": "-0.01 -0.09 0.10", "P#8": "-0.02 0.33 -0.34", "In#10": "0.08 -0.09 -0.06"}, "changes_of_bonds_with_those_moves": {"P#1–P#6": 0.1}}, {"r²SCAN_wavenumber_cm⁻¹": 238, "degeneracy": 1, "lies": "in the gap between the host's phonon bands, from 179 to 295 cm⁻¹", "shares_of_its_kinetic_energy": {"P#8": 0.19, "P#5": 0.19, "P#4": 0.12, "Be#2": 0.12, "P#3": 0.1, "P#1": 0.03, "In#10": 0.02}, "moves_for_a_longest_of_1": {"P#1": "-0.24 -0.07 -0.06", "Be#2": "1.00 -0.05 -0.08", "P#3": "0.41 -0.19 0.23", "P#4": "0.43 0.26 -0.22", "P#5": "0.47 -0.36 -0.36", "P#6": "-0.15 -0.13 0.00", "P#7": "-0.18 -0.01 -0.07", "P#8": "0.68 0.10 0.01", "P#9": "0.06 0.12 0.10", "In#10": "-0.06 0.09 0.07"}, "changes_of_bonds_with_those_moves": {"P#1–P#8": 0.32, "P#1–P#9": 0.37}}, {"r²SCAN_wavenumber_cm⁻¹": 197, "degeneracy": 1, "lies": "in the gap between the host's phonon bands, from 179 to 295 cm⁻¹", "shares_of_its_kinetic_energy": {"P#9": 0.36, "P#1": 0.12, "In#13": 0.1, "In#12": 0.09, "In#11": 0.08, "P#6": 0.06, "P#7": 0.04}, "moves_for_a_longest_of_1": {"P#1": "0.53 0.16 0.12", "Be#2": "-0.05 0.10 0.10", "P#5": "-0.05 0.08 0.06", "P#6": "0.33 0.14 -0.15", "P#7": "0.29 -0.13 0.13", "P#8": "0.15 0.11 0.09", "P#9": "0.55 0.60 0.58", "In#10": "-0.08 -0.02 -0.08", "In#11": "-0.18 0.10 -0.14", "In#12": "-0.18 -0.15 0.10", "In#13": "0.12 -0.17 -0.17"}, "changes_of_bonds_with_those_moves": {"Be#2–P#8": 0.1, "P#1–P#8": -0.14, "P#1–P#9": 0.54}}, {"r²SCAN_wavenumber_cm⁻¹": 187, "degeneracy": 1, "lies": "in the gap between the host's phonon bands, from 179 to 295 cm⁻¹", "motion": "It mainly stretches P#9–P#1.", "shares_of_its_kinetic_energy": {"P#1": 0.29, "P#9": 0.22, "P#8": 0.1, "In#10": 0.06, "P#7": 0.05, "P#6": 0.03, "In#13": 0.02}, "moves_for_a_longest_of_1": {"P#1": "-0.84 -0.31 -0.44", "Be#2": "-0.08 -0.01 -0.02", "P#6": "-0.28 -0.15 -0.12", "P#7": "-0.36 -0.02 -0.22", "P#8": "-0.58 0.13 0.08", "P#9": "0.52 0.51 0.50", "In#10": "0.19 0.08 0.12", "In#11": "-0.06 0.02 -0.09", "In#12": "-0.07 -0.10 0.02", "In#13": "-0.02 -0.11 -0.10"}, "changes_of_bonds_with_those_moves": {"Be#2–P#8": -0.12, "P#1–P#6": -0.22, "P#1–P#7": -0.22, "P#1–P#8": -0.46, "P#1–P#9": 1.78}, "direction_of_P#1's_move": "23° from a ⟨111⟩ direction"}], "light_atoms_in_r²SCAN": [{"atom": "Be#2", "neighbours_Å": {"P#3": 2.242, "P#4": 2.242, "P#5": 2.275, "P#8": 2.335}, "principal_axes": [{"axis": "0.00 -0.71 0.71", "force_constant_eV/Å²": 6.49, "own_wavenumber_cm⁻¹": 443, "quartiles_cm⁻¹": [480, 480, 480]}, {"axis": "0.94 -0.24 -0.25", "force_constant_eV/Å²": 5.88, "own_wavenumber_cm⁻¹": 421, "quartiles_cm⁻¹": [450, 450, 450]}, {"axis": "0.34 0.66 0.66", "force_constant_eV/Å²": 4.4, "own_wavenumber_cm⁻¹": 364, "quartiles_cm⁻¹": [340, 400, 400]}]}, {"atom": "P#1", "neighbours_Å": {"P#6": 2.283, "P#7": 2.283, "P#8": 2.305, "P#9": 2.713}, "principal_axes": [{"axis": "0.00 -0.71 0.71", "force_constant_eV/Å²": 9.91, "own_wavenumber_cm⁻¹": 295, "quartiles_cm⁻¹": [180, 370, 370]}, {"axis": "0.86 -0.36 -0.36", "force_constant_eV/Å²": 9.22, "own_wavenumber_cm⁻¹": 285, "quartiles_cm⁻¹": [170, 320, 360]}, {"axis": "0.51 0.61 0.61", "force_constant_eV/Å²": 6.27, "own_wavenumber_cm⁻¹": 235, "quartiles_cm⁻¹": [170, 190, 310]}]}], "bonds_by_method_with_64_sites_and_one_k_point_Å": {"mean from Be#2 to P#3, P#4 and P#5": {"r²SCAN": 2.253, "HSE06": 2.253}, "mean from P#1 to P#6, P#7 and P#8": {"r²SCAN": 2.293, "HSE06": 2.29}}, "host_crystal": {"primitive_cell_Å": ["2.9534 -2.9534 0.0000", "-2.9534 0.0000 -2.9533", "2.9534 2.9534 0.0000"], "supercell_matrices": {"64 sites": [[-2, -4, -2], [-2, 0, 2], [-2, 0, -2]]}}, "run_times": ["r²SCAN relaxation, force constants and local modes, in VASP, in the small cell, on a 2×2×2 k-mesh (64 atoms): 26,415 s on 32 vCPUs (AMD EPYC).", "r²SCAN relaxation and displacements, in VASP, in the small cell (64 atoms): 4,183 s on 16 vCPUs (AMD EPYC).", "HSE06 relaxation and displacements, in VASP, in the small cell (64 atoms): 4,271 s on 32 vCPUs (AMD EPYC).", "PBEsol relaxation and displacements, in VASP, in the small cell (64 atoms): 1,827 s on 16 vCPUs (AMD EPYC).", "RPBE relaxation and displacements, in VASP, in the small cell (64 atoms): 1,767 s on 16 vCPUs (AMD EPYC).", "r²SCAN single point at another spin, in VASP, in the small cell (64 atoms): 244 s on 16 vCPUs (AMD EPYC)."]}